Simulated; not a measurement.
{"film": "amorphous In–Ga–Zn oxide (In:Ga:Zn = 2:1:1)", "defect": "an oxygen vacancy", "series": "Oxygen vacancies in amorphous In–Ga–Zn oxide (In:Ga:Zn = 2:1:1), from site to site", "method": "Plane-wave PAW DFT in our DFT code, at the one k-point (¼, ¼, ¼) and at the film's own fixed lattice. r²SCAN found the structures, with the middle of a smooth cutoff at 330 eV in the searches and then at 540 eV. HSE06, DD-PBE0 and HISS are single points at those structures, at 510 eV. DD-PBE0 has 1/ε∞ = 0.267 of exact exchange, by the film's calculated ε∞, and HISS is a double range-separated hybrid. An even number of electrons was relaxed without spin, and then tested for a lower magnetic state in r²SCAN, but in the hybrids only at saddles with a narrow gap. \"HSE06, relaxed\" is no single point, but has each structure converged again in HSE06. At each charge DFT relaxed starting structures about the site, and for a full shell that stayed there a learned potential proposed more. The lowest form at the site was taken, which needn't be the lowest in the cell. Where hops were searched, it then settled, step by step, into any lower minimum that it reaches with its electrons kept, either over less than 0.2 eV or, if that minimum is no hop away, by a way no higher than its lowest hop. Values are for the settled form unless they say otherwise. A vacancy lies at that O site of the perfect film which is left over when all O are matched to those by the least movement, so it can move while trapped electrons stay on some of the same metals. An ionised one often settles at another site, and its main level then includes that move. Annealing, which wasn't done, would let an ionised one find lower sites and the glass close up further about it, and so raise its levels. A hop moves an O or H by over 1.5 Å to another site, or changes what an H is bonded to. It keeps any trapped electrons at every minimum and saddle on its way, and in r²SCAN has a barrier back of at least 0.15 eV. Its barrier is r²SCAN's highest saddle over the start, with no zero-point energy or correction for images. Where it has several, those within 0.1 eV of that one were tested too, and some lower ones, as where its prefactor is large. Its rate adds the waiting time over any of them that lengthens the wait by a quarter or more in some method. An untested one may still be the slowest. A rate is along that one way, and counts no time in any minimum but the start. A hop's end may fall further. A single hop may be undone, so these aren't the activation energies of diffusion. Climbing-image nudged elastic bands (NEBs) ran towards the likeliest neighbouring minima. A saddle was sought at each hump, and any that converged was relaxed down both sides, until saddles, or NEBs with no hump, joined the two ends, or a few rounds had run. The lowest hops found are given, with each sort of end in turn. Rates are from harmonic transition-state theory with quantum modes and no thermal expansion, times Skodje and Truhlar's tunnelling factor for a parabolic barrier. A prefactor is one saddle's rate divided by exp(−barrier/kT), so it includes the zero-point energy, which the barrier leaves out. Every method's rate has r²SCAN's prefactor, in which any other mode within 15 cm⁻¹ of zero counts as 15. The modes are the whole cell's, at the lower cutoff. Structures and charges are r²SCAN's. In, Ga and Zn count as bonded to O within 2.65, 2.35 and 2.5 Å, and to H within 2.45, 2.2 and 2.25. A bond to O is broken or made if it passes that by 0.15 Å on both sides. Coordinates are in Å from the O, the vacant site, the H or the middle of two H.", "film's_making": "The film is modelled by 8 cubic, periodic and stoichiometric cells of 171 atoms, with no surface and no hydrogen of their own. A learned potential cooled each from a melt, at 10 K/ps from 1,900 to 700 K, at no pressure. r²SCAN relaxed the cells to zero pressure, though a cube keeps a shear stress of about 1 GPa, and aged them: it put a vacancy (neutral, and +2) or a proton at each O, or a hydride beside each metal atom, relaxed, undid that and relaxed again, and kept any form that was over 0.04 eV lower with no O–O or metal–metal bond. A wider search can still find lower ones. A sputtered or ALD film isn't made so, and its structure may differ.", "known_errors": "At 34 sites r²SCAN's search was repeated with twice the effort and another seed. Of their 50 lowest barriers, 37 stayed within 0.05 eV. The rest moved by a median of 24%, and three several-fold, mostly as the defect began in another form. At the full cutoff and with opposite finite differences, 12 hops' r²SCAN prefactors moved by 0.08 of a decade (root mean square; 20%), but the harmonic approximation itself wasn't tested. Converged again in cells eight times as large, in r²SCAN at the lower cutoff, 61 barriers moved by 0.10 eV (root mean square; 12% of their mean), and most where the defect rearranges the film widely. Nine more had saddles whose filled level lay over r²SCAN's conduction edge or within 0.3 eV of it, and at least four of those ionised. Even with their electrons kept at the defect, the nine fell by 25% on average (17% in HSE06 at those structures), and two by over 75%. At the same structures, 31 r²SCAN barriers differed in VASP by 0.05 eV (root mean square; 6%). Against the RPA at the same structures, 36 barriers of defects with H were on average 12% lower in r²SCAN, and 7 to 8% in HSE06 and DD-PBE0, while HISS's scattered by 12%. For 24 of bare vacancies, the root mean square difference was 5% in HSE06 and DD-PBE0, 10% in r²SCAN and 14% in HISS. ", "lab_check": "We found no measured barrier or rate that is known to be this defect's, so these values are unchecked. Models of films' anneals and transistors' drift that were built on like calculations have missed their tests against measurements.", "cell": {"atoms": "In36 Ga18 Zn18 O99", "side_Å": 13.11, "film's_density_g/cm³": 6.1}, "site": "cell 7, site 111 (In3Zn), an O that was chosen at random, apart from its cell's others", "charges": [{"charge": "+2", "start": {"vacant_O_site_in_the_perfect_film,_which_isn't_the_chosen_one": {"its_metals_(and_how_many_O_each_has)": "Ga at 1.85 Å (4 O), Ga at 2.09 Å (5 O), In at 2.20 Å (6 O), In at 2.43 Å (6 O)", "Bader_charge_e": -1.33, "electron's_potential_energy_over_the_mean_at_O_eV": 0.22}}, "search": "20 relaxations at neighbouring places, 54 NEBs and 59 saddles, after pooling with another search in this cell", "hops": [{"hop": "the vacancy moves", "saddles_on_the_way": 5, "at_the_highest": "a rearrangement on the way", "film's_change": {"furthest_move": "O by 2.66 Å", "move_over_0.5_Å": "9 O, 3 Ga, 4 Zn and 1 In", "bonds_broken": "5 In–O, 1 Ga–O and 5 Zn–O", "bonds_made": "1 In–O, 4 Ga–O and 5 Zn–O"}, "saddle": {"its_unstable_mode_moves_most": "O", "moving_O's_metals": "Zn at 1.95 Å (5 O), In at 2.07 Å (5 O), In at 2.08 Å (5 O)", "atoms_within_3.5_Å_of_the_moving_O_xyz": "O 0.00 0.00 0.00; Zn 0.12 -1.90 0.43; In -1.75 0.45 1.00; In 0.30 1.57 -1.33; Ga 2.46 0.15 0.58; O 2.17 0.35 -1.33; O -1.63 1.97 -0.53; O 1.76 -1.27 1.56; O -1.13 -1.30 2.07; O 1.25 -2.67 -1.05", "imaginary_wavenumber_cm⁻¹": 94}, "end": {"metals_about_the_emptied_site": "In2GaZn"}, "end_over_the_start_eV": {"r²SCAN": 0.82, "HSE06": 0.98, "DD-PBE0": 1.01, "HISS": 1.23, "HSE06, relaxed": 0.95}, "barrier_eV": {"r²SCAN": 1.12, "HSE06": 1.09, "DD-PBE0": 1.1, "HISS": 1.17, "HSE06, relaxed": 1.08}, "barrier's_range_across_methods": {"eV": 0.08, "percent_of_their_mean": 8}, "zero-point_change_eV": 0.01, "other_saddles_that_slow_it": [{"over_r²SCAN's_highest_eV": {"r²SCAN": -0.05, "HSE06": 0.01, "DD-PBE0": 0.02, "HISS": 0.08}, "imaginary_wavenumber_cm⁻¹": 78, "zero-point_change_eV": 0.0, "prefactor_THz": {"100 °C": 1.7, "250 °C": 1.6, "400 °C": 1.6}}], "rates": {"100 °C": {"prefactor_THz": 2.0, "log10_of_the_rate_per_second": {"r²SCAN": -2.9, "HSE06": -2.8, "DD-PBE0": -3.0, "HISS": -4.6, "HSE06, relaxed": -2.7}, "range_in_decades": 1.9}, "250 °C": {"prefactor_THz": 2.2, "log10_of_the_rate_per_second": {"r²SCAN": 1.4, "HSE06": 1.5, "DD-PBE0": 1.3, "HISS": 0.2, "HSE06, relaxed": 1.5}, "range_in_decades": 1.3}, "400 °C": {"prefactor_THz": 2.2, "log10_of_the_rate_per_second": {"r²SCAN": 3.8, "HSE06": 3.8, "DD-PBE0": 3.7, "HISS": 2.8, "HSE06, relaxed": 3.8}, "range_in_decades": 1.0}}, "notes": ["In HISS there is little or no barrier back, so the end wouldn't last.", "Its rates count the other saddle given too, while the barrier and the prefactor beside them are those of r²SCAN's highest alone. A height over it is from single points at both saddles, as the search left them, with spin tested only at a narrow gap. Relaxed HSE06 takes HSE06's."]}, {"hop": "the vacancy moves", "saddles_on_the_way": 7, "film's_change": {"furthest_move": "O by 2.45 Å", "move_over_0.5_Å": "8 O, 2 Ga and 2 Zn", "bonds_broken": "6 In–O, 2 Ga–O and 4 Zn–O", "bonds_made": "2 In–O, 4 Ga–O and 3 Zn–O"}, "saddle": {"its_unstable_mode_moves_most": "O", "moving_O's_metals": "Zn at 1.81 Å (3 O), Zn at 1.97 Å (4 O), In at 2.08 Å (6 O)", "atoms_within_3.5_Å_of_the_moving_O_xyz": "O 0.00 0.00 0.00; Zn 1.24 -1.31 -0.10; Zn -1.39 -0.35 -1.35; In -0.93 1.47 1.14; O -2.63 0.59 -0.13; O -0.71 2.70 -0.69; O -0.18 -0.82 -2.83; Ga 1.09 2.46 -1.25; O 0.77 1.71 2.44; O 2.45 1.14 -1.48; O 3.06 -1.29 0.31; O 1.12 -3.02 -1.01; O -2.14 -2.32 -1.42", "imaginary_wavenumber_cm⁻¹": 58}, "end": {"metals_about_the_emptied_site": "In2Zn"}, "end_over_the_start_eV": {"r²SCAN": 0.78, "HSE06": 0.77, "DD-PBE0": 0.78, "HISS": 0.89, "HSE06, relaxed": 0.77}, "barrier_eV": {"r²SCAN": 1.23, "HSE06": 1.22, "DD-PBE0": 1.24, "HISS": 1.35, "HSE06, relaxed": 1.21}, "barrier's_range_across_methods": {"eV": 0.14, "percent_of_their_mean": 12}, "zero-point_change_eV": -0.02, "rates": {"100 °C": {"prefactor_THz": 230.0, "log10_of_the_rate_per_second": {"r²SCAN": -2.3, "HSE06": -2.2, "DD-PBE0": -2.4, "HISS": -3.9, "HSE06, relaxed": -2.0}, "range_in_decades": 1.9}, "250 °C": {"prefactor_THz": 230.0, "log10_of_the_rate_per_second": {"r²SCAN": 2.5, "HSE06": 2.6, "DD-PBE0": 2.4, "HISS": 1.3, "HSE06, relaxed": 2.7}, "range_in_decades": 1.4}, "400 °C": {"prefactor_THz": 230.0, "log10_of_the_rate_per_second": {"r²SCAN": 5.1, "HSE06": 5.2, "DD-PBE0": 5.1, "HISS": 4.2, "HSE06, relaxed": 5.3}, "range_in_decades": 1.1}}}, {"hop": "the vacancy moves", "saddles_on_the_way": 3, "film's_change": {"furthest_move": "O by 1.82 Å", "move_over_0.5_Å": "6 O, 3 Ga, 2 Zn and 2 In", "bonds_broken": "5 In–O, 2 Ga–O and 2 Zn–O", "bonds_made": "2 In–O, 3 Ga–O and 2 Zn–O"}, "saddle": {"its_unstable_mode_moves_most": "O", "moving_O's_metals": "Ga at 1.82 Å (4 O), Zn at 1.94 Å (5 O)", "atoms_within_3.5_Å_of_the_moving_O_xyz": "O 0.00 0.00 0.00; Ga 0.23 -1.56 -0.90; Zn 0.31 -0.14 1.91; Ga -2.37 0.73 0.48; O -1.76 0.23 2.09; In 1.56 2.15 -1.23; O -0.13 -1.20 -2.70; O -0.36 1.89 -2.30; O -0.63 -3.00 -0.10; O -2.87 0.37 -1.41; O 0.35 3.24 0.01; O 2.50 0.49 -2.13; O 1.84 -2.52 -1.28; O 2.32 -0.56 2.38; In -1.55 0.37 -3.05", "imaginary_wavenumber_cm⁻¹": 110}, "end": {"metals_about_the_emptied_site": "InGaZn"}, "end_over_the_start_eV": {"r²SCAN": 1.15, "HSE06": 1.19, "DD-PBE0": 1.23, "HISS": 1.5, "HSE06, relaxed": 1.16}, "barrier_eV": {"r²SCAN": 1.38, "HSE06": 1.5, "DD-PBE0": 1.55, "HISS": 1.88, "HSE06, relaxed": 1.49}, "barrier's_range_across_methods": {"eV": 0.5, "percent_of_their_mean": 32}, "zero-point_change_eV": -0.09, "rates": {"100 °C": {"prefactor_THz": 4200.0, "log10_of_the_rate_per_second": {"r²SCAN": -3.0, "HSE06": -4.7, "DD-PBE0": -5.3, "HISS": -9.8, "HSE06, relaxed": -4.5}, "range_in_decades": 6.8}, "250 °C": {"prefactor_THz": 3000.0, "log10_of_the_rate_per_second": {"r²SCAN": 2.2, "HSE06": 1.0, "DD-PBE0": 0.5, "HISS": -2.7, "HSE06, relaxed": 1.1}, "range_in_decades": 4.9}, "400 °C": {"prefactor_THz": 2600.0, "log10_of_the_rate_per_second": {"r²SCAN": 5.1, "HSE06": 4.2, "DD-PBE0": 3.8, "HISS": 1.3, "HSE06, relaxed": 4.3}, "range_in_decades": 3.8}}, "notes": ["Its prefactor is unusually large, as the modes are much softer at the saddle. The harmonic rate may be too high, or another of its saddles may limit it."]}]}, {"charge": "0", "start": {"vacant_O_site_in_the_perfect_film": {"its_metals_(and_how_many_O_each_has)": "Zn at 2.05 Å (5 O), In at 2.11 Å (6 O), In at 2.17 Å (6 O), In at 2.23 Å (5 O)", "Bader_charge_e": -1.27, "electron's_potential_energy_over_the_mean_at_O_eV": -0.03}, "trapped_electrons": {"of_the_highest_filled_level": "In with 5 O has 17% (and gains 0.55 e), In with 4 O has 15% (and gains 0.45 e), Zn with 4 O has 5% (and gains 0.11 e)", "closest_of_those_metals": "In–Zn at 2.85 Å, against 2.91 in the perfect film"}}, "search": "14 relaxations at neighbouring places, 15 NEBs and 12 saddles", "ionising": "It can give electrons to the conduction band. In r²SCAN the lowest such way found has its top 0.58 eV over the start. That is only an upper bound, and has no rate, since the band lies well over its true edge at this k-point. That way is lower than any hop that was found at this charge, so in r²SCAN it would probably ionise first.", "hops": [{"hop": "the vacancy moves", "saddles_on_the_way": 1, "at_the_highest": "a rearrangement on the way", "film's_change": {"furthest_move": "O by 3.09 Å", "move_over_0.5_Å": "1 O and 1 Zn", "bonds_broken": "2 In–O and 1 Zn–O", "bonds_made": "2 In–O and 2 Zn–O"}, "saddle": {"its_unstable_mode_moves_most": "O", "moving_O's_metals": "In at 2.08 Å (5 O), Zn at 2.14 Å (4 O), In at 2.17 Å (6 O), In at 2.64 Å (6 O)", "atoms_within_3.5_Å_of_the_moving_O_xyz": "O 0.00 0.00 0.00; In 1.34 1.36 -0.81; Zn -2.02 0.49 0.51; In 0.44 -0.89 1.93; In -1.23 -1.83 -1.46; O -1.39 0.26 2.36; O -0.23 -2.74 0.22; O -2.72 -1.19 -0.17; In -1.14 1.41 -2.58; O 1.10 2.88 0.73; O 0.48 -1.79 -2.73; O 1.97 0.49 2.69; O 2.43 0.37 -2.39", "imaginary_wavenumber_cm⁻¹": 53}, "end": {"trapped_electrons": {"of_the_highest_filled_level": "In with 4 O has 22% (and gains 0.64 e), In with 4 O has 18% (and gains 0.51 e)", "closest_of_those_metals": "In–In at 2.75 Å, against 3.30 in the perfect film"}, "metals_about_the_emptied_site": "In3Zn"}, "end_over_the_start_eV": {"r²SCAN": -0.58, "HSE06": -0.65, "DD-PBE0": -0.68, "HISS": -0.84}, "barrier_eV": {"r²SCAN": 1.14, "HSE06": 1.32, "DD-PBE0": 1.42, "HISS": 1.7}, "barrier's_range_across_methods": {"eV": 0.56, "percent_of_their_mean": 40}, "zero-point_change_eV": -0.03, "rates": {"100 °C": {"prefactor_THz": 180.0, "log10_of_the_rate_per_second": {"DD-PBE0": -5.0}}, "250 °C": {"prefactor_THz": 160.0, "log10_of_the_rate_per_second": {"DD-PBE0": 0.5}}, "400 °C": {"prefactor_THz": 160.0, "log10_of_the_rate_per_second": {"DD-PBE0": 3.6}}}, "notes": ["At the saddle, in relaxed HSE06, the electrons lie in the conduction band, so there is no value.", "At the saddle, in r²SCAN, HSE06 and HISS, the highest filled level lies over the conduction edge or within 0.3 eV of it, so in a larger cell the band may take its electrons.", "At the saddle, the program warns of gap_may_close in relaxed HSE06.", "At the end, relaxing in HSE06 led to another structure, with a move of 0.9 Å, so that has no value."]}]}], "note_on_the_runs": "A run of rough relaxations has up to four, with the time of all and the steps of the longest.", "run_times": ["rough r²SCAN relaxations of a search, in our DFT code, 11 runs (170 atoms): 112 to 577 s each on 8 vCPUs (AMD EPYC, Intel Xeon).", "rough r²SCAN bands, with their saddles and descents, in our DFT code, 69 runs (170 atoms): 108 to 1,725 s each on 8 vCPUs (AMD EPYC, AMD EPYC 9755, Intel Xeon).", "r²SCAN saddle search and single point, in our DFT code, 8 runs (170 atoms): 314 to 534 s each on 8 vCPUs (AMD EPYC, AMD EPYC 9755, Intel Xeon).", "a rough r²SCAN saddle and its descents, in our DFT code, 8 runs (170 atoms): 296 to 772 s each on 4 vCPUs (AMD EPYC, AMD EPYC 9755, Intel Xeon).", "single points in HSE06, DD-PBE0, HISS, with the search for lower states, in our DFT code, 4 runs (170 atoms): 39 to 46 s each on one H100.", "HSE06 saddle search and single point, in our DFT code, 2 runs (170 atoms): 29 to 30 s each on one H100.", "r²SCAN relaxation and single point, in our DFT code, 4 runs (170 atoms): 201 to 510 s each on 8 vCPUs (AMD EPYC, AMD EPYC 9755, Intel Xeon).", "HSE06 relaxation and single point, in our DFT code, 2 runs (170 atoms): 22 to 23 s each on one H100.", "the whole cell's rough r²SCAN force constants, by finite differences, in our DFT code, 4 runs (170 atoms): 184 to 247 s each on one H100.", "single points in HSE06, DD-PBE0, HISS, with the search for lower states, in our DFT code, 4 runs (170 atoms): 46 to 128 s each on one H200.", "HSE06 saddle search and single point, in our DFT code, 2 runs (170 atoms): 31 to 40 s each on one H200.", "HSE06 relaxation and single point, in our DFT code, 2 runs (170 atoms): 28 to 29 s each on one H200.", "the whole cell's rough r²SCAN force constants, by finite differences, in our DFT code, 3 runs (170 atoms): 167 to 195 s each on one H200.", "single points in r²SCAN, HSE06, DD-PBE0, HISS, with the search for lower states, in our DFT code, 2 runs (170 atoms): 45 to 48 s each on one H100."]}